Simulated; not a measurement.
{"material": "amorphous Al₄₂Si₃₆Y₁₅Ti₇ oxynitride with 31% N", "family": "silicate, aluminate and oxynitride glasses", "design": {"Al": 42, "Mg": 0, "Sr": 0, "La": 0, "Y": 15, "Sc": 0, "Ta": 0, "Ti": 7, "nitrogen": 31}, "nominal_atomic_percent": {"Al": 16.9, "Si": 14.49, "Y": 6.04, "Ti": 2.82, "O": 41.23, "N": 18.52}, "method": "One small cell of this glass, which a learned potential quenched from the melt. r²SCAN in the DFT code relaxed the atoms without spin, in a cell whose volume the potential had set, and HSE06 was run on the result. A gap lies between a cell's highest filled and lowest empty levels at Γ, so tail and defect states count. The formation energy is from the elements' crystals and O₂ and N₂ molecules, with no correction. The quench is many orders of magnitude faster than any real melt's, and the glass has no hydrogen or pores, so a deposited film may be denser or lighter. This composition may crystallise, unmix or lose nitrogen when it is really melted.", "check_against_measurements": "None of these values has been checked against measurements.", "atoms_in_the_cell": {"Al": 13, "N": 14, "O": 32, "Si": 11, "Ti": 2, "Y": 5}, "shows_crystalline_order": false, "formation_energy_ev_per_atom": -2.547, "r2scan_gap_ev": 2.806, "hse06_gap_ev": 3.972, "relaxation": {"converged": true, "steps": 9, "energy_change_ev": -0.157, "largest_force_left_ev_per_angstrom": 0.054}, "structure_from_the_learned_potential": {"cubic_cell_side_angstrom": 9.825, "positions_angstrom": {"Al": [[1.925, 9.815, 1.969], [7.159, 4.666, 3.975], [4.21, 1.042, 3.206], [9.333, 5.807, 0.812], [7.049, 5.585, 8.37], [5.399, 3.019, 8.361], [8.458, 2.685, 7.376], [9.709, 5.473, 7.339], [3.468, 1.556, 9.659], [0.723, 2.726, 5.59], [6.652, 7.607, 3.128], [6.031, 5.084, 1.098], [6.0, 0.64, 7.378]], "N": [[9.721, 1.82, 8.593], [5.753, 6.403, 7.098], [8.239, 6.987, 7.469], [7.791, 8.776, 2.357], [1.143, 3.88, 7.044], [0.502, 8.853, 7.692], [0.918, 6.432, 6.172], [5.13, 1.312, 9.06], [0.293, 3.117, 1.097], [6.022, 1.061, 2.844], [1.495, 1.155, 6.171], [8.052, 3.251, 3.104], [0.264, 0.298, 1.27], [3.065, 7.059, 7.728]], "O": [[5.716, 3.487, 1.803], [3.347, 1.08, 1.567], [5.038, 9.021, 7.198], [4.984, 7.831, 9.512], [2.411, 8.108, 1.883], [7.695, 9.659, 7.063], [5.122, 8.204, 2.356], [5.82, 3.945, 4.783], [7.612, 5.721, 0.327], [5.712, 1.258, 5.631], [8.271, 4.422, 7.675], [5.763, 4.529, 9.154], [6.59, 5.866, 2.755], [8.853, 2.221, 5.732], [6.818, 2.3, 7.609], [2.742, 5.489, 4.091], [0.457, 5.35, 9.173], [7.75, 1.733, 0.873], [8.209, 8.93, 9.521], [2.894, 3.267, 9.645], [2.321, 8.463, 5.557], [2.276, 0.655, 8.827], [4.374, 3.288, 6.825], [2.539, 0.313, 3.671], [6.831, 8.013, 4.899], [0.95, 3.178, 3.843], [9.813, 5.256, 2.511], [4.254, 5.63, 1.401], [0.175, 9.225, 4.353], [0.022, 7.409, 1.193], [3.868, 2.493, 4.205], [7.87, 5.729, 5.163]], "Si": [[7.101, 6.853, 6.091], [8.621, 8.59, 7.914], [1.065, 0.676, 7.784], [1.694, 7.724, 6.951], [6.867, 2.383, 2.204], [5.016, 2.717, 5.405], [9.674, 3.602, 2.681], [4.68, 7.597, 7.821], [1.576, 9.798, 4.984], [9.412, 1.683, 0.522], [9.012, 8.77, 1.227]], "Ti": [[3.952, 7.403, 1.216], [1.198, 3.585, 8.981]], "Y": [[1.007, 6.875, 3.954], [3.247, 4.027, 2.637], [6.195, 9.679, 0.794], [7.762, 0.369, 4.603], [3.014, 5.199, 6.319]]}}, "structure_relaxed_by_dft": {"cubic_cell_side_angstrom": 9.825, "positions_angstrom": {"Al": [[1.93, 0.045, 1.944], [7.174, 4.651, 3.996], [4.2, 1.087, 3.212], [9.333, 5.82, 0.826], [7.033, 5.574, 8.38], [5.394, 3.007, 8.379], [8.43, 2.663, 7.368], [9.661, 5.491, 7.38], [3.457, 1.584, 9.648], [0.727, 2.705, 5.596], [6.667, 7.588, 3.121], [6.035, 5.086, 1.101], [5.979, 0.631, 7.353]], "N": [[9.711, 1.812, 8.584], [5.762, 6.389, 7.07], [8.245, 6.989, 7.48], [7.812, 8.776, 2.39], [1.128, 3.845, 7.075], [0.511, 8.847, 7.682], [0.925, 6.392, 6.227], [5.13, 1.299, 9.084], [0.281, 3.12, 1.081], [6.001, 1.071, 2.82], [1.518, 1.139, 6.177], [8.049, 3.241, 3.095], [0.241, 0.321, 1.303], [3.082, 7.054, 7.711]], "O": [[5.696, 3.494, 1.803], [3.289, 1.228, 1.598], [5.013, 9.02, 7.168], [5.027, 7.822, 9.476], [2.481, 8.212, 1.71], [7.689, 9.657, 7.085], [5.149, 8.178, 2.312], [5.863, 3.937, 4.84], [7.607, 5.744, 0.336], [5.681, 1.235, 5.593], [8.262, 4.403, 7.702], [5.754, 4.531, 9.158], [6.603, 5.846, 2.776], [8.85, 2.224, 5.719], [6.781, 2.295, 7.57], [2.709, 5.491, 4.106], [0.446, 5.378, 9.187], [7.734, 1.739, 0.871], [8.226, 8.915, 9.542], [2.882, 3.296, 9.563], [2.294, 8.416, 5.563], [2.28, 0.631, 8.851], [4.365, 3.266, 6.831], [2.572, 0.278, 3.678], [6.858, 7.996, 4.894], [0.948, 3.169, 3.835], [9.816, 5.249, 2.526], [4.247, 5.634, 1.417], [0.191, 9.233, 4.341], [0.042, 7.412, 1.22], [3.871, 2.553, 4.201], [7.921, 5.718, 5.167]], "Si": [[7.129, 6.845, 6.092], [8.635, 8.595, 7.924], [1.07, 0.675, 7.798], [1.693, 7.708, 6.978], [6.848, 2.397, 2.191], [5.026, 2.718, 5.421], [9.672, 3.59, 2.664], [4.693, 7.593, 7.784], [1.595, 9.773, 4.995], [9.403, 1.687, 0.511], [9.032, 8.768, 1.255]], "Ti": [[3.985, 7.409, 1.163], [1.17, 3.607, 8.959]], "Y": [[0.917, 6.831, 4.064], [3.2, 4.054, 2.639], [6.223, 9.677, 0.777], [7.779, 0.344, 4.554], [3.056, 5.196, 6.357]]}}, "run_times": ["a learned potential's quench at 7 K/ps in LAMMPS, 4 melts to a run, 4 runs (400 atoms): 2,857 to 3,381 s each on 4 vCPUs (Intel Xeon).", "a learned potential's quench of 6 small cells in LAMMPS (82 atoms): 317 s on 4 vCPUs (AMD EPYC).", "r²SCAN relaxation, 6 runs (77 to 82 atoms): 22 to 135 s each on 16 vCPUs (AMD EPYC).", "r²SCAN single point, 6 runs (77 to 82 atoms): 9 to 19 s each on 16 vCPUs (AMD EPYC, Intel Xeon).", "HSE06 single point, 6 runs (77 to 82 atoms): 14 to 26 s each on 16 vCPUs (AMD EPYC, Intel Xeon)."]}